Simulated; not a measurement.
{"material": "C2/m As₂Te₃(001) on P-31m Li₂ZrF₆(10-11)", "family": "junctions of semiconductors and insulators", "design": {"substrate": "Li2ZrF6", "film": "As2Te3", "fit": 1}, "method": "One abrupt interface between two stoichiometric slabs in vacuum, at 0 K, with the film strained to the substrate. Indices are on the axes of each space group's standard setting. Each crystal was relaxed beforehand in r²SCAN+rVV10 in VASP. The learned potential PET-MAD ranked its faces and endings, and with D3 chose the arrangement, and but for magnetic metals and some other magnets set the film's thinning and inner displacements and each slab's far face, which DFT holds as they are. r²SCAN+rVV10 in our DFT code (PAW, 480 eV, dipole correction) relaxed up to 6 Å on each side of the interface, and the same atoms of each slab alone, for up to three pairs of endings. The values are those of the pair with the highest work of separation less the cost of its two cuts, which is the potential's less what the bare slabs gain in DFT. Band edges are those of the unstrained bulk crystals in HSE06, plus any spin–orbit shift from r²SCAN in VASP, lined up by the atoms' potentials in each slab's middle, and followed to the interface along any field there.", "check_against_measurements": {"summary": "The valence offsets were compared with published measurements on 103 pairs, whatever face was measured, and the conduction offsets on 40, many of them derived from measured gaps. They were 0.91 and 0.93 eV off (root mean square). Half of the valence offsets were within 0.38 eV, but 19 missed by over 1 eV, and the worst by 3.9 eV. Sorted afterwards, those with a face that is said to be made neutral by a partly filled plane, or with a warning of a field, did no better than predicting no change, and those with a gap of over 6 eV were about 1.2 eV off. The work and the dipole are unchecked. About a fifth of the library was added after this comparison: most of its magnets, ordered alloys and semimetals, every crystal of over 24 atoms, and those with Pr, Nd or a noble gas.", "properties": {"valence offset": {"bar": "missed, with a mean error in a change of 0.92 eV, against a bar of 0.35 and 1.76 for predicting no change", "least_change_taken_as_resolved": "0.95 eV"}, "conduction offset": {"bar": "missed, with a mean error in a change of 0.70 eV, against a bar of 0.35 and 1.42 for predicting no change", "least_change_taken_as_resolved": "0.95 eV"}}}, "known_limit": "Our DFT code often warns that a k-mesh, which is shifted off Γ, lacks the crystal's symmetry. For 107 bulk crystals with that warning, the HSE06 gaps were within 0.1 eV of VASP's. Its effect on the slabs is untested.", "warnings": ["Spin–orbit coupling may close or invert As₂Te₃'s gap, which these edges don't allow for, so they may be out by a few tenths of an eV.", "Nothing tests how far the two crystals would react in time, or whether this interface could be grown. Other faces, endings or oxygen contents can give very different values."], "substrate": {"formula": "Li2ZrF6", "space_group": "P-31m", "lattice_lengths_A": [4.905, 4.905, 4.611], "face": "(10-11)", "cells_in_the_ending": 1, "outer_planes_before_relaxing": "F, LiF at 1.2 Å, ZrF at 1.7 Å, LiF at 2.2 Å", "on_the_relaxed_bare_face": "each element's outermost atom lies at a depth of 0.0 Å for F, 1.5 Å for Li and 1.7 Å for Zr", "hse06_gap_eV": 8.98, "r2scan_rvv10_gap_without_spin_orbit_coupling_eV": 7.45, "spin_orbit_coupling_included": true, "bare_ionisation_energy_eV": 11.69, "bare_electron_affinity_eV": 2.71}, "film": {"formula": "As2Te3", "space_group": "C2/m", "lattice_lengths_A": [14.653, 4.022, 10.022], "face": "(001)", "cells_in_the_ending": 1, "outer_planes_before_relaxing": "As, Te at 1.0 Å, Te at 1.5 Å, As at 3.0 Å", "on_the_relaxed_bare_face": "each element's outermost atom lies at a depth of 0.0 Å for As and 0.8 Å for Te", "note": "The lattice lengths are the unstrained crystal's, and the bare levels the strained film's.", "hse06_gap_eV": 0.67, "r2scan_rvv10_gap_without_spin_orbit_coupling_eV": 0.57, "spin_orbit_coupling_included": true, "bare_ionisation_energy_eV": 4.97, "bare_electron_affinity_eV": 4.31}, "fit": "3 cells of As₂Te₃(001) on 3 of Li₂ZrF₆(10-11), with [130] along [1-10-1], in 92.3 Å² and 252 atoms; the film is strained by +3.9% and +0.4% in the plane and −2.8% along its normal", "values": {"valence_offset_eV": 6.6, "conduction_offset_eV": -1.72, "work_of_separation_J_per_m2": 0.16, "shortest_distance_across_A": 2.92, "interface_dipole_eV": -0.12, "alignment": "straddling (type I), with the lower conduction edge in As₂Te₃ and the higher valence edge in As₂Te₃"}, "standard_errors": {}, "definitions": {"valence_offset_eV": "The film's valence edge less the substrate's.", "conduction_offset_eV": "The film's conduction edge less the substrate's.", "work_of_separation_J_per_m2": "The energy to part the interface into two relaxed slabs, with the film still strained.", "shortest_distance_across_A": "The shortest distance between an atom of the substrate and one of the film.", "interface_dipole_eV": "How far joining raises the film's levels against the substrate's, from where a common vacuum level puts them."}, "search": ["the learned potential PET-MAD, with D3's dispersion, relaxed 32 placings, and has a work of separation of 0.28 J/m² for this one", "Li₂ZrF₆ ends, before relaxing and in one cell of its face, in F, LiF at 1.2 Å, ZrF at 1.7 Å, LiF at 2.2 Å", "As₂Te₃ ends, before relaxing and in one cell of its face, in As, Te at 1.0 Å, Te at 1.5 Å, As at 3.0 Å"], "other_endings": [], "bonding": "shortest distance across 2.92 Å (As–F, the film's atom first); contacts within 1.17 times their covalent radii and 0.7 Å of both atoms' shortest: none", "structure": {"cell_A": [[7.358, 6.269, 0.0], [-7.358, 6.269, 0.0], [0.0, 0.0, 64.0]], "symbols": "F F Li F Zr F Li F F F F Li F Zr F Li F F F F Li F Zr F Li F F F F Li F Zr F Li F F F F Li F Zr F Li F F F F Li F Zr F Li F F F F Li F Zr F Li F F F F Li F Zr F Li F F F F Li F Zr F Li F F F F Li F Zr F Li F F F F Li F Zr F Li F F F F Li F Zr F Li F F F F Li F Zr F Li F F F F Li F Zr F Li F F F F Li F Zr F Li F F F F Li F Zr F Li F F F F Li F Zr F Li F F F F Li F Zr F Li F F As Te Te As Te Te As Te Te As As Te Te As Te Te As Te Te As As Te Te As Te Te As Te Te As As Te Te As Te Te As Te Te As As Te Te As Te Te As Te Te As As Te Te As Te Te As Te Te As As Te Te As Te Te As Te Te As As Te Te As Te Te As Te Te As As Te Te As Te Te As Te Te As", "substrate_atoms": 162, "positions_from_the_learned_potential_A": [[-4.1, 5.82, 7.54], [-1.62, 7.13, 8.53], [2.32, 8.61, 9.04], [1.57, 10.46, 9.05], [-4.98, 6.07, 9.22], [0.69, 7.97, 9.52], [0.03, 9.75, 10.04], [-3.33, 5.22, 10.13], [3.25, 8.95, 10.66], [-5.73, 6.15, 11.16], [0.82, 9.87, 11.73], [-0.0, 11.7, 11.93], [1.64, 7.19, 12.26], [2.47, 9.01, 12.54], [-4.07, 4.57, 12.75], [-0.01, 6.34, 12.97], [-0.81, 8.11, 13.31], [0.82, 11.78, 13.8], [1.63, 9.07, 14.37], [0.82, 6.47, 14.84], [-0.0, 8.25, 15.13], [-0.82, 10.03, 15.41], [0.0, 11.87, 15.65], [-1.63, 7.43, 15.88], [2.45, 9.21, 16.17], [1.64, 10.99, 16.45], [0.82, 8.39, 16.92], [-3.27, 5.68, 17.5], [3.27, 9.35, 17.96], [-4.91, 4.86, 18.25], [-0.82, 6.64, 18.54], [0.0, 8.48, 18.77], [0.82, 10.31, 19.01], [0.0, 12.09, 19.29], [1.64, 7.6, 19.58], [-4.09, 5.0, 20.05], [-0.82, 8.56, 20.62], [-6.55, 5.96, 21.13], [2.45, 7.75, 21.38], [1.62, 9.51, 21.69], [-4.91, 5.07, 21.86], [0.81, 6.89, 22.18], [0.0, 8.67, 22.43], [-3.29, 4.2, 22.72], [-1.62, 7.92, 23.26], [-5.7, 5.13, 23.76], [0.87, 8.87, 24.28], [-0.02, 10.63, 24.36], [-3.15, 6.12, 24.93], [2.53, 8.0, 25.12], [-4.05, 3.62, 25.4], [-4.79, 5.47, 25.35], [-0.87, 6.98, 25.95], [1.63, 8.17, 26.82], [5.71, 5.82, 7.54], [0.83, 0.86, 8.53], [-2.58, 8.61, 9.04], [4.03, 4.19, 9.05], [4.83, 6.07, 9.22], [-4.21, 7.97, 9.52], [2.48, 3.48, 10.04], [-0.87, 11.49, 10.13], [-1.66, 8.95, 10.66], [4.08, 6.15, 11.16], [3.27, 3.6, 11.73], [2.45, 5.43, 11.93], [-3.26, 7.19, 12.26], [-2.44, 9.01, 12.54], [-1.62, 10.84, 12.75], [-4.92, 6.34, 12.97], [1.64, 1.84, 13.31], [3.27, 5.51, 13.8], [-3.27, 9.07, 14.37], [-4.09, 6.47, 14.84], [-4.91, 8.25, 15.13], [1.63, 3.76, 15.41], [2.45, 5.6, 15.65], [0.82, 1.16, 15.88], [-2.45, 9.21, 16.17], [4.09, 4.72, 16.45], [-4.09, 8.39, 16.92], [6.54, 5.68, 17.5], [-1.64, 9.35, 17.96], [4.91, 4.86, 18.25], [-5.72, 6.64, 18.54], [2.45, 2.21, 18.77], [3.27, 4.04, 19.01], [2.45, 5.82, 19.29], [-3.27, 7.6, 19.58], [5.72, 5.0, 20.05], [1.63, 2.29, 20.62], [3.25, 5.96, 21.12], [-2.46, 7.75, 21.38], [-3.28, 9.51, 21.7], [4.89, 5.08, 21.86], [-4.09, 6.89, 22.19], [2.44, 2.39, 22.44], [-0.83, 10.48, 22.7], [0.83, 1.66, 23.28], [4.12, 5.14, 23.76], [-4.05, 8.86, 24.29], [2.43, 4.35, 24.36], [6.67, 6.13, 24.95], [-2.39, 8.02, 25.14], [-1.56, 9.89, 25.37], [5.03, 5.47, 25.37], [-5.69, 6.97, 25.89], [-3.3, 8.36, 26.85], [0.81, 5.82, 7.54], [3.28, 7.13, 8.53], [-0.13, 2.35, 9.04], [-0.88, 4.19, 9.05], [-0.08, 6.07, 9.22], [-1.76, 1.7, 9.52], [-2.43, 3.48, 10.04], [1.58, 5.22, 10.13], [0.8, 2.68, 10.66], [-0.82, 6.15, 11.16], [-1.63, 3.6, 11.73], [-2.46, 5.43, 11.93], [-0.81, 0.92, 12.26], [0.01, 2.74, 12.54], [0.84, 4.57, 12.75], [4.9, 6.34, 12.97], [4.09, 8.11, 13.31], [-1.63, 5.51, 13.8], [-0.82, 2.8, 14.37], [5.72, 6.47, 14.84], [4.91, 8.25, 15.13], [-3.27, 3.76, 15.41], [-2.45, 5.6, 15.65], [3.27, 7.43, 15.88], [0.0, 2.94, 16.17], [-0.82, 4.72, 16.45], [-1.63, 2.12, 16.92], [1.63, 5.68, 17.5], [0.82, 3.08, 17.96], [-0.0, 4.86, 18.25], [4.09, 6.64, 18.54], [-2.45, 2.21, 18.77], [-1.63, 4.04, 19.01], [-2.45, 5.82, 19.29], [-0.82, 1.33, 19.58], [0.82, 5.0, 20.05], [4.09, 8.56, 20.62], [-1.65, 5.96, 21.13], [0.0, 1.48, 21.41], [-0.83, 3.24, 21.71], [-0.01, 5.08, 21.86], [5.72, 6.89, 22.19], [-2.45, 2.39, 22.43], [1.62, 4.21, 22.7], [3.3, 7.92, 23.23], [-0.79, 5.15, 23.77], [-1.58, 2.6, 24.4], [-2.46, 4.35, 24.38], [1.75, 6.12, 24.87], [0.1, 1.75, 25.2], [0.87, 3.64, 25.4], [0.12, 5.5, 25.38], [4.07, 6.96, 25.91], [-0.64, 1.92, 26.99], [-2.16, 6.42, 56.46], [0.31, 2.24, 55.66], [-3.18, 8.51, 55.05], [6.91, 6.42, 53.73], [-5.27, 6.42, 52.68], [-1.4, 2.24, 52.02], [1.15, 2.24, 50.97], [-3.57, 8.55, 49.52], [-7.08, 6.43, 49.1], [-4.65, 6.45, 48.07], [-1.16, 2.21, 46.88], [1.27, 2.23, 45.87], [-2.25, 8.46, 45.45], [-6.96, 6.44, 43.99], [-4.42, 6.44, 42.94], [-0.59, 2.22, 42.32], [1.96, 2.24, 41.25], [-2.76, 8.55, 39.81], [-6.27, 6.43, 39.39], [-3.84, 6.45, 38.36], [-0.34, 2.21, 37.17], [2.09, 2.23, 36.15], [5.92, 6.37, 35.73], [-6.15, 6.44, 34.27], [-3.59, 6.5, 33.26], [0.27, 2.23, 32.58], [-4.55, 8.5, 31.49], [-1.87, 8.51, 30.07], [-5.33, 6.36, 29.59], [-2.87, 6.35, 28.75], [-2.16, 2.24, 56.46], [0.31, 10.6, 55.66], [-3.18, 4.33, 55.05], [-0.45, 8.51, 53.73], [2.09, 8.51, 52.68], [-1.4, 10.6, 52.02], [1.15, 10.6, 50.97], [-3.57, 4.37, 49.52], [0.27, 8.52, 49.1], [2.7, 8.54, 48.07], [-1.16, 10.57, 46.88], [1.27, 10.59, 45.87], [-2.25, 4.28, 45.45], [0.4, 8.53, 43.99], [2.94, 8.53, 42.94], [-0.59, 10.58, 42.32], [1.96, 10.6, 41.25], [-2.76, 4.37, 39.81], [1.09, 8.52, 39.39], [3.52, 8.54, 38.36], [-0.34, 10.57, 37.17], [2.09, 10.59, 36.15], [-1.44, 8.46, 35.73], [1.21, 8.53, 34.27], [3.76, 8.49, 33.28], [0.26, 10.61, 32.58], [-4.56, 4.32, 31.54], [-1.85, 4.27, 30.16], [1.97, 8.56, 29.77], [4.37, 8.54, 28.74], [-2.16, 10.6, 56.46], [0.31, 6.42, 55.66], [4.18, 6.42, 55.05], [-0.45, 4.33, 53.73], [2.09, 4.33, 52.68], [-1.4, 6.42, 52.02], [1.15, 6.42, 50.97], [3.79, 6.46, 49.52], [0.27, 4.34, 49.1], [2.7, 4.36, 48.07], [-1.16, 6.39, 46.88], [1.27, 6.41, 45.87], [5.11, 6.37, 45.45], [0.4, 4.35, 43.99], [2.94, 4.35, 42.94], [-0.59, 6.4, 42.32], [1.96, 6.42, 41.25], [4.6, 6.46, 39.81], [1.09, 4.34, 39.39], [3.52, 4.36, 38.36], [-0.34, 6.39, 37.17], [2.09, 6.41, 36.15], [-1.44, 4.28, 35.73], [1.21, 4.35, 34.27], [3.76, 4.3, 33.23], [0.26, 6.42, 32.58], [2.8, 6.42, 31.52], [5.48, 6.46, 30.07], [2.0, 4.37, 29.54], [4.45, 4.36, 28.7]], "relaxed_positions_A": [[-4.1, 5.82, 7.54], [-1.62, 7.13, 8.53], [2.32, 8.61, 9.04], [1.57, 10.46, 9.05], [-4.98, 6.07, 9.22], [0.69, 7.97, 9.52], [0.03, 9.75, 10.04], [-3.33, 5.22, 10.13], [3.25, 8.95, 10.66], [-5.73, 6.15, 11.16], [0.82, 9.87, 11.73], [-0.0, 11.7, 11.93], [1.64, 7.19, 12.26], [2.47, 9.01, 12.54], [-4.07, 4.57, 12.75], [-0.01, 6.34, 12.97], [-0.81, 8.11, 13.31], [0.82, 11.78, 13.8], [1.63, 9.07, 14.37], [0.82, 6.47, 14.84], [0.0, 8.25, 15.13], [-0.82, 10.03, 15.41], [0.0, 11.87, 15.65], [-1.63, 7.43, 15.88], [2.45, 9.21, 16.17], [1.64, 10.99, 16.45], [0.82, 8.39, 16.92], [-3.27, 5.68, 17.5], [3.27, 9.35, 17.96], [-4.91, 4.86, 18.25], [-0.82, 6.64, 18.54], [0.0, 8.48, 18.77], [0.82, 10.31, 19.01], [0.0, 12.09, 19.29], [1.64, 7.6, 19.58], [-4.09, 5.0, 20.05], [-0.82, 8.56, 20.62], [-6.54, 5.96, 21.11], [2.47, 7.74, 21.42], [1.63, 9.51, 21.64], [-4.91, 5.07, 21.88], [0.82, 6.89, 22.15], [0.01, 8.66, 22.46], [-3.26, 4.21, 22.7], [-1.63, 7.93, 23.22], [-5.68, 5.13, 23.76], [0.9, 8.86, 24.21], [-0.01, 10.6, 24.37], [-3.16, 6.11, 24.88], [2.54, 7.99, 25.11], [-4.03, 3.6, 25.36], [-4.77, 5.43, 25.43], [-0.86, 6.97, 25.87], [1.54, 8.16, 26.73], [5.71, 5.82, 7.54], [0.83, 0.86, 8.53], [-2.58, 8.61, 9.04], [4.03, 4.19, 9.05], [4.83, 6.07, 9.22], [-4.21, 7.97, 9.52], [2.48, 3.48, 10.04], [-0.87, 11.49, 10.13], [-1.66, 8.95, 10.66], [4.08, 6.15, 11.16], [3.27, 3.6, 11.73], [2.45, 5.43, 11.93], [-3.26, 7.19, 12.26], [-2.44, 9.01, 12.54], [-1.62, 10.84, 12.75], [-4.92, 6.34, 12.97], [1.64, 1.84, 13.31], [3.27, 5.51, 13.8], [-3.27, 9.07, 14.37], [-4.09, 6.47, 14.84], [-4.91, 8.25, 15.13], [1.63, 3.76, 15.41], [2.45, 5.6, 15.65], [0.82, 1.16, 15.88], [-2.45, 9.21, 16.17], [4.09, 4.72, 16.45], [-4.09, 8.39, 16.92], [6.54, 5.68, 17.5], [-1.64, 9.35, 17.96], [4.91, 4.86, 18.25], [-5.72, 6.64, 18.54], [2.45, 2.21, 18.77], [3.27, 4.04, 19.01], [2.45, 5.82, 19.29], [-3.27, 7.6, 19.58], [5.72, 5.0, 20.05], [1.63, 2.29, 20.62], [3.27, 5.96, 21.1], [-2.44, 7.74, 21.43], [-3.28, 9.52, 21.65], [4.9, 5.07, 21.88], [-4.09, 6.89, 22.15], [2.46, 2.38, 22.46], [-0.8, 10.49, 22.67], [0.82, 1.65, 23.23], [4.14, 5.13, 23.78], [-4.03, 8.86, 24.21], [2.44, 4.33, 24.38], [6.67, 6.11, 24.92], [-2.39, 8.01, 25.14], [-1.53, 9.86, 25.31], [5.06, 5.42, 25.47], [-5.67, 6.99, 25.81], [-3.33, 8.41, 26.77], [0.81, 5.82, 7.54], [3.28, 7.13, 8.53], [-0.13, 2.35, 9.04], [-0.88, 4.19, 9.05], [-0.08, 6.07, 9.22], [-1.76, 1.7, 9.52], [-2.43, 3.48, 10.04], [1.58, 5.22, 10.13], [0.8, 2.68, 10.66], [-0.82, 6.15, 11.16], [-1.63, 3.6, 11.73], [-2.46, 5.43, 11.93], [-0.81, 0.92, 12.26], [0.01, 2.74, 12.54], [0.84, 4.57, 12.75], [4.9, 6.34, 12.97], [4.09, 8.11, 13.31], [-1.63, 5.51, 13.8], [-0.82, 2.8, 14.37], [5.72, 6.47, 14.84], [4.91, 8.25, 15.13], [-3.27, 3.76, 15.41], [-2.45, 5.6, 15.65], [3.27, 7.43, 15.88], [0.0, 2.94, 16.17], [-0.82, 4.72, 16.45], [-1.63, 2.12, 16.92], [1.63, 5.68, 17.5], [0.82, 3.08, 17.96], [0.0, 4.86, 18.25], [4.09, 6.64, 18.54], [-2.45, 2.21, 18.77], [-1.63, 4.04, 19.01], [-2.45, 5.82, 19.29], [-0.82, 1.33, 19.58], [0.82, 5.0, 20.05], [4.09, 8.56, 20.62], [-1.64, 5.96, 21.11], [0.01, 1.47, 21.44], [-0.83, 3.24, 21.67], [-0.01, 5.07, 21.88], [5.73, 6.89, 22.16], [-2.43, 2.38, 22.47], [1.65, 4.21, 22.67], [3.3, 7.91, 23.19], [-0.78, 5.14, 23.77], [-1.58, 2.58, 24.32], [-2.46, 4.34, 24.39], [1.75, 6.11, 24.82], [0.1, 1.73, 25.18], [0.88, 3.62, 25.34], [0.15, 5.47, 25.44], [4.08, 6.96, 25.86], [-0.66, 1.93, 26.93], [-2.18, 6.46, 56.44], [0.29, 2.28, 55.65], [-3.2, 8.55, 55.04], [6.89, 6.46, 53.72], [-5.29, 6.46, 52.66], [-1.42, 2.28, 52.0], [1.13, 2.28, 50.95], [-3.59, 8.59, 49.51], [-7.11, 6.47, 49.09], [-4.68, 6.49, 48.06], [-1.18, 2.25, 46.87], [1.25, 2.27, 45.85], [-2.27, 8.5, 45.43], [-6.98, 6.48, 43.97], [-4.44, 6.48, 42.92], [-0.61, 2.26, 42.3], [1.94, 2.28, 41.24], [-2.78, 8.59, 39.79], [-6.29, 6.47, 39.38], [-3.86, 6.49, 38.35], [-0.37, 2.25, 37.16], [2.06, 2.27, 36.14], [5.9, 6.41, 35.72], [-6.17, 6.48, 34.26], [-3.64, 6.53, 33.18], [0.23, 2.27, 32.57], [-4.62, 8.55, 31.47], [-1.92, 8.55, 30.19], [-5.35, 6.37, 29.52], [-2.87, 6.36, 28.81], [-2.18, 2.28, 56.44], [0.29, 10.64, 55.65], [-3.2, 4.37, 55.04], [-0.47, 8.55, 53.72], [2.06, 8.55, 52.66], [-1.42, 10.64, 52.0], [1.13, 10.64, 50.95], [-3.59, 4.41, 49.51], [0.25, 8.56, 49.09], [2.68, 8.58, 48.06], [-1.18, 10.61, 46.87], [1.25, 10.63, 45.85], [-2.27, 4.32, 45.43], [0.38, 8.57, 43.97], [2.92, 8.57, 42.92], [-0.61, 10.62, 42.3], [1.94, 10.64, 41.24], [-2.78, 4.41, 39.79], [1.06, 8.56, 39.38], [3.5, 8.58, 38.35], [-0.37, 10.61, 37.16], [2.06, 10.63, 36.14], [-1.46, 8.5, 35.72], [1.19, 8.57, 34.26], [3.73, 8.52, 33.22], [0.21, 10.65, 32.57], [-4.65, 4.35, 31.5], [-1.9, 4.32, 30.31], [1.93, 8.58, 29.72], [4.38, 8.58, 28.82], [-2.18, 10.64, 56.44], [0.29, 6.46, 55.65], [4.15, 6.46, 55.04], [-0.47, 4.38, 53.72], [2.06, 4.37, 52.66], [-1.42, 6.46, 52.0], [1.13, 6.46, 50.95], [3.76, 6.5, 49.51], [0.25, 4.38, 49.09], [2.68, 4.4, 48.06], [-1.18, 6.43, 46.87], [1.25, 6.45, 45.85], [5.09, 6.41, 45.43], [0.38, 4.39, 43.97], [2.92, 4.39, 42.92], [-0.61, 6.44, 42.3], [1.94, 6.46, 41.24], [4.58, 6.5, 39.79], [1.06, 4.38, 39.38], [3.5, 4.4, 38.35], [-0.37, 6.43, 37.16], [2.06, 6.45, 36.14], [-1.46, 4.32, 35.72], [1.19, 4.39, 34.26], [3.71, 4.32, 33.16], [0.21, 6.46, 32.57], [2.72, 6.48, 31.49], [5.43, 6.5, 30.22], [1.98, 4.42, 29.47], [4.45, 4.42, 28.75]], "largest_force_eV_per_A": 0.068}, "run_times": ["structure search with the learned potential PET-MAD and D3 (252 atoms): 684 s on 16 vCPUs (AMD EPYC).", "r²SCAN+rVV10 potentials and edges of a bulk crystal in our DFT code, 2 runs (9 to 10 atoms): 6 s each on 16 vCPUs (AMD EPYC).", "HSE06 band edges of a bulk crystal in our DFT code, 2 runs (9 to 10 atoms): 6 to 19 s each on 16 vCPUs (AMD EPYC).", "r²SCAN+rVV10 relaxation of a slab in our DFT code, 3 runs (90 to 252 atoms): 134 to 1,690 s each on 16 vCPUs (Intel Xeon).", "r²SCAN+rVV10 single point of a slab in our DFT code, 3 runs (90 to 252 atoms): 93 to 398 s each on 16 vCPUs (Intel Xeon)."]}